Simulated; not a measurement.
{"formula": "Cs4I2O9", "space_group": "P6_3/mmc", "property": "Bader charges", "method": {"name": "r²SCAN, with Bader's analysis of the density", "program": "our DFT code", "known_error": "In our tests on over 100 crystals, our DFT code's and VASP's mean charges of an element differed by 0.01 e in the median, and by about 0.3 e at most, in perchlorates, where our DFT code's match a calculation with all the electrons."}, "notes": ["Sites are numbered by element in the order of the structure's list, and are given only where an element's atoms differ by 0.05 e or more.", "A Bader charge is not an oxidation state: in a salt it's usually smaller, and in an alloy it also counts how the atoms share the space.", "Our own script averages the atoms' charges, and gives any maximum of the density on a bond between two like atoms of a non-metal or metalloid to those atoms.", "The values leave out spin–orbit coupling.", "The remaining notes are on the crystal's structure and ground state.", "The gap in r²SCAN is typically 20 to 30% too narrow, by our tests."], "structure": {"cell": {"a": 6.701, "c": 16.204}, "sites": [["Cs", "2a", 0, 0, 0], ["Cs", "2b", 0, 0, 0.25], ["Cs", "4f", "1/3", "2/3", 0.0964], ["I", "4f", "1/3", "2/3", 0.6608], ["O", "6h", 0.5436, 0.0872, 0.25], ["O", "12k", 0.1968, 0.3936, 0.6071]], "relaxed_in": "r²SCAN", "starting_structure": "a guess, made by putting other elements into another crystal's structure, and relaxing or resizing it with learned potentials"}, "values": {"mean_charges_e": {"Cs": 0.9, "I": 3.49, "O": -1.18}, "charges_of_unlike_sites_e": {"O1": -1.12, "O2": -1.2}, "mean_basin_volumes_Å3": {"Cs": 35.8, "I": 9.2, "O": 17.0}}, "ground_state": {"method": "r²SCAN", "program": "our DFT code", "energy_above_hull_meV_per_atom": 0, "magnetic_order": "none"}, "run_times": {"this_property": ["Our DFT code, r²SCAN single point with Bader charges (30 atoms, 108 k-points): 22 s on 16 vCPUs (Intel Xeon)."]}}